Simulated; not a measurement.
{"series": "Adsorption of OH on monoclinic ZrO₂(-111)", "what_changes": "how the surface is ended", "about": "These values are gathered from the members' own records, and the series may have further members that aren't given here. A pair of members is compared in the methods that have both. The methods disagree on it if two put it in opposite orders, each by more than any stated margin, and it's otherwise too close to tell if one is within that margin. Signs are counted likewise. A percentage is null where the mean size is within the margin. Agreement between methods doesn't show that they're right.", "quantities": [{"quantity": "adsorption energy, in eV", "methods_and_checks": ["Plane-wave PAW DFT, with one adsorbate in a periodic slab's cell. A learned potential proposed the poses, r²SCAN+rVV10 relaxed the best, and the other functionals took its lowest structure, which they relaxed again on metals and left as it was elsewhere, so another form may be lower in them. Each value is for the lowest structure found in which the adsorbate stays whole, counted from the clean slab and the free adsorbate, and is negative for binding. A member that reacted in every start, or in effect in its lowest structure, is missing. Reactions weren't searched for and no barrier was calculated, so a member with no remark on a lower product may be only metastable too. Members can also differ in their cell, as each one's coverage shows, and unlike surfaces in their slab's thickness and in how fully they're ended."], "members": [{"member": "bare monoclinic ZrO₂(-111)", "note": "0.8 per nm²; O bonded to the surface's Zr at 2.17 Å; its class is unchecked against measurements", "r²SCAN+rVV10": -1.9, "rev-vdW-DF2": -1.87, "RPBE-D3": -1.55, "HSE06-D3": -1.66, "ωB97M-V": -1.81}, {"member": "fluorinated monoclinic ZrO₂(-111), with 18.0 F per nm²", "note": "0.8 per nm²; O bonded to the surface's Zr at 2.27 Å, hydrogen-bonded; counted from a metastable form of the clean slab; its class is unchecked against measurements", "r²SCAN+rVV10": -0.83, "rev-vdW-DF2": -0.79, "RPBE-D3": -0.45, "HSE06-D3": -0.66, "ωB97M-V": -0.69}, {"member": "hydroxylated monoclinic ZrO₂(-111), with 4.5 bridging OH per nm²", "note": "0.8 per nm²; O bonded to the surface's Zr at 2.35 Å; its class is unchecked against measurements", "r²SCAN+rVV10": -1.64, "rev-vdW-DF2": -1.71, "RPBE-D3": -1.35, "HSE06-D3": -1.38, "ωB97M-V": -1.35}, {"member": "hydroxylated monoclinic ZrO₂(-111), with 2.3 terminal OH, 2.3 bridging OH and 2.3 H₂O per nm²", "note": "0.8 per nm²; O bonded to the surface's Zr at 2.08 Å, hydrogen-bonded; its class is unchecked against measurements", "r²SCAN+rVV10": -1.37, "rev-vdW-DF2": -1.46, "RPBE-D3": -1.17, "HSE06-D3": -1.15, "ωB97M-V": -1.04}], "agreement": {"margin": 0.05, "all methods": {"on_each_member's_sign": {"agree": 4, "disagree": 0}, "on_each_pair's_order": {"agree": 6, "disagree": 0}}, "rev-vdW-DF2 against r²SCAN+rVV10": {"on_each_member's_sign": {"agree": 4, "disagree": 0}, "on_each_pair's_order": {"agree": 6, "disagree": 0}, "mean_difference": -0.0225, "mean_absolute_difference_as_percent_of_the_mean_size": 4.0, "mean_absolute_difference_in_changes_between_members_as_percent_of_their_mean_size": 14.1}, "RPBE-D3 against r²SCAN+rVV10": {"on_each_member's_sign": {"agree": 4, "disagree": 0}, "on_each_pair's_order": {"agree": 6, "disagree": 0}, "mean_difference": 0.305, "mean_absolute_difference_as_percent_of_the_mean_size": 21.3, "mean_absolute_difference_in_changes_between_members_as_percent_of_their_mean_size": 17.2}, "HSE06-D3 against r²SCAN+rVV10": {"on_each_member's_sign": {"agree": 4, "disagree": 0}, "on_each_pair's_order": {"agree": 6, "disagree": 0}, "mean_difference": 0.223, "mean_absolute_difference_as_percent_of_the_mean_size": 15.5, "mean_absolute_difference_in_changes_between_members_as_percent_of_their_mean_size": 8.3}, "ωB97M-V against r²SCAN+rVV10": {"on_each_member's_sign": {"agree": 4, "disagree": 0}, "on_each_pair's_order": {"agree": 6, "disagree": 0}, "mean_difference": 0.212, "mean_absolute_difference_as_percent_of_the_mean_size": 14.8, "mean_absolute_difference_in_changes_between_members_as_percent_of_their_mean_size": 25.0}}}]}